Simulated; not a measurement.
{"series": "Adsorption of the hydrogen halides on α-cristobalite SiO₂(101) with 4.9 Si–H per nm²", "what_changes": "the halogen", "about": "These values are gathered from the members' own records, and the series may have further members that aren't given here. A pair of members is compared in the methods that have both. The methods disagree on it if two put it in opposite orders, each by more than any stated margin, and it's otherwise too close to tell if one is within that margin. Signs are counted likewise. A percentage is null where the mean size is within the margin. Agreement between methods doesn't show that they're right.", "quantities": [{"quantity": "adsorption energy, in eV", "methods_and_checks": ["Plane-wave PAW DFT, with one adsorbate in a periodic slab's cell. A learned potential proposed the poses, r²SCAN+rVV10 relaxed the best, and the other functionals took its lowest structure, which they relaxed again on metals and left as it was elsewhere, so another form may be lower in them. Each value is for the lowest structure found in which the adsorbate stays whole, counted from the clean slab and the free adsorbate, and is negative for binding. A member that reacted in every start, or in effect in its lowest structure, is missing. Reactions weren't searched for and no barrier was calculated, so a member with no remark on a lower product may be only metastable too. Members can also differ in their cell, as each one's coverage shows, and unlike surfaces in their slab's thickness and in how fully they're ended."], "members": [{"member": "HF", "note": "0.6 per nm²; hydrogen-bonded; its class is unchecked against measurements", "r²SCAN+rVV10": -0.34, "rev-vdW-DF2": -0.28, "RPBE-D3": -0.25, "HSE06-D3": -0.28, "ωB97M-V": -0.3}, {"member": "HCl", "note": "0.6 per nm²; hydrogen-bonded; its class is unchecked against measurements", "r²SCAN+rVV10": -0.26, "rev-vdW-DF2": -0.23, "RPBE-D3": -0.24, "HSE06-D3": -0.27, "ωB97M-V": -0.25}, {"member": "HBr", "note": "0.6 per nm²; hydrogen-bonded; its class is unchecked against measurements", "r²SCAN+rVV10": -0.25, "rev-vdW-DF2": -0.22, "RPBE-D3": -0.25, "HSE06-D3": -0.29, "ωB97M-V": -0.24}], "agreement": {"margin": 0.05, "all methods": {"on_each_member's_sign": {"agree": 3, "disagree": 0}, "on_each_pair's_order": {"agree": 0, "disagree": 0, "too_close_to_tell": 3}}, "rev-vdW-DF2 against r²SCAN+rVV10": {"on_each_member's_sign": {"agree": 3, "disagree": 0}, "on_each_pair's_order": {"agree": 1, "disagree": 0, "too_close_to_tell": 2}, "mean_difference": 0.04, "mean_absolute_difference_as_percent_of_the_mean_size": 14.1, "mean_absolute_difference_in_changes_between_members_as_percent_of_their_mean_size": 33.3}, "RPBE-D3 against r²SCAN+rVV10": {"on_each_member's_sign": {"agree": 3, "disagree": 0}, "on_each_pair's_order": {"agree": 0, "disagree": 0, "too_close_to_tell": 3}, "mean_difference": 0.0367, "mean_absolute_difference_as_percent_of_the_mean_size": 12.9, "mean_absolute_difference_in_changes_between_members_as_percent_of_their_mean_size": 100.0}, "HSE06-D3 against r²SCAN+rVV10": {"on_each_member's_sign": {"agree": 3, "disagree": 0}, "on_each_pair's_order": {"agree": 0, "disagree": 0, "too_close_to_tell": 3}, "mean_difference": 0.00333, "mean_absolute_difference_as_percent_of_the_mean_size": 12.9, "mean_absolute_difference_in_changes_between_members_as_percent_of_their_mean_size": 111.1}, "ωB97M-V against r²SCAN+rVV10": {"on_each_member's_sign": {"agree": 3, "disagree": 0}, "on_each_pair's_order": {"agree": 1, "disagree": 0, "too_close_to_tell": 2}, "mean_difference": 0.02, "mean_absolute_difference_as_percent_of_the_mean_size": 7.1, "mean_absolute_difference_in_changes_between_members_as_percent_of_their_mean_size": 33.3}}}]}